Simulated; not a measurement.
{"formula": "Pt13Ag3", "space_group": "Amm2", "property": "orbital make-up of the electronic states", "method": {"name": "r²SCAN, with Löwdin's projections of the states", "program": "our DFT code", "known_error": "In our tests on 61 crystals, our DFT code and VASP agreed within 0.05 eV on a centre and 1 point on a share nine times in ten, but another choice of orbitals often changes a share by 10 to 60% of itself, and typically moves a centre by 0.1 eV, or by 0.3 for an early metal's d and 0.7 for a metal's p."}, "notes": ["Our DFT code projects the states on free atoms' orbitals, made orthogonal by Löwdin's method, and our own script averages over energy, so counts and shares are approximate.", "A shell's centre is the mean energy of the middle 80% of its filled states, over all its element's atoms, and its marks are the means around their 10% and 90% points. Its count includes its share of the bonds, so a formally empty shell has one too.", "Energies are from the Fermi level, and states are counted down to −12 eV. A shell may have gaps between its marks, so its centre is a mean and needn't be a level. Weight in a distant band can pull a mark far out, and the centre too.", "Densities of states are of both spins, and are converged to about 5%, except beside narrow peaks and in dips. Those at the Fermi level are averaged over about 0.1 eV, so beside a steep edge they take in its tail.", "The rest of the states lies in shells that aren't named, such as most elements' outer s, or in no orbital, as between the atoms. Most metals' empty p shells aren't projected on, so their neighbours' counts and shares take in part of that weight.", "These states are calculated without spin–orbit coupling, which would split Pt 5d."], "structure": {"cell": {"a": 7.931, "b": 7.954, "c": 7.894}, "sites": [["Pt", "2a", 0, 0, 0.0001], ["Pt", "2a", 0, 0, 0.5], ["Pt", "2b", 0.5, 0, -0.001], ["Pt", "4c", 0.2503, 0, 0.7457], ["Pt", "4d", 0, 0.245, 0.7485], ["Pt", "4e", 0.5, 0.2583, 0.2475], ["Pt", "8f", 0.2487, 0.2552, 0.4989], ["Ag", "2b", 0.5, 0, 0.492], ["Ag", "4c", 0.2507, 0, 0.2522]], "relaxed_in": "r²SCAN", "starting_structure": "a guess, made by putting other elements into a known structure and scaling its cell"}, "values": {"filled_shells": {"Pt 5d": {"electrons_per_atom": 9.0, "centre_eV": -3.12, "lower_mark_eV": -5.9, "upper_mark_eV": -0.6}, "Ag 4d": {"electrons_per_atom": 9.8, "centre_eV": -4.38, "lower_mark_eV": -6.1, "upper_mark_eV": -1.9}}, "states_at_the_fermi_level_per_eV_per_atom": 1.26, "mean_states_per_eV_per_atom_in_ranges_from_the_fermi_level": {"−1.5 to 0 eV": 1.31, "−0.3 to 0 eV": 1.49, "0 to 0.3 eV": 1.0, "0 to 1.5 eV": 0.47}, "shares_at_the_fermi_level_percent": {"Pt 5d": 92, "Ag 4d": 2, "the rest": 6}, "states_at_the_fermi_level_per_eV_per_atom_of_its_element": {"Pt 5d": 1.43, "Ag 4d": 0.16}}, "ground_state": {"method": "r²SCAN", "program": "our DFT code", "energy_above_hull_meV_per_atom": 42, "magnetic_order": "none"}, "notes_on_the_results": {"notes": ["Within 1.5 eV of the Fermi level the density of states, per eV and atom and averaged over about 0.1 eV, is highest (1.55) at −0.25 eV. Within 1.5 eV of the Fermi level it is lowest (0.26) at the upper end of that range."]}, "run_times": {"this_property": ["Our DFT code, r²SCAN single point with density of states (16 atoms, 245 k-points, 1,296-point k-mesh for the density of states): 3.0 min on 16 vCPUs (Intel Xeon)."]}}